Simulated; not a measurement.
{"series": "Pairs of Fe on a site of Ga with a defect between the sites in wurtzite GaN, at the charge +1", "what_changes": "the partner", "about": "These values are gathered from the members' own records, and the series may have further members that aren't given here. A pair of members is compared in the methods that have both. The methods disagree on it if two put it in opposite orders, each by more than any stated margin, and it's otherwise too close to tell if one is within that margin. Signs are counted likewise. A percentage is null where the mean size is within the margin. Agreement between methods doesn't show that they're right.", "quantities": [{"quantity": "the relaxation volume with the Fermi level tied to the conduction band's edge, in Å³", "methods_and_checks": ["Plane-wave PAW DFT, from supercells' stresses, with each method on its own lattice. Against measurements, and as a share of their mean size, HSE06 missed the volumes of 12 dopants in Si, Ge, GaAs and diamond by 20% on average, the pressure shifts of 16 levels in Si, Ge, GaAs and InP by 19%, and the traceless dipoles of 6 defects in Si and diamond by 26%, with every clear sign right. Most of those levels' shifts are largely the band's own. No other host was checked, and so no oxide or nitride."], "members": [{"member": "an interstitial Be", "HSE06": 13.3, "DD-r²SCAN": 13.3, "r²SCAN": 12.9}, {"member": "an interstitial H", "HSE06": 13.4, "DD-r²SCAN": 13.2, "r²SCAN": 12.9}, {"member": "an interstitial Li", "HSE06": 12.0, "DD-r²SCAN": 12.0, "r²SCAN": 11.9}, {"member": "an interstitial N", "HSE06": 18.2, "DD-r²SCAN": 18.3, "r²SCAN": 17.0}], "agreement": {"margin": 0.7, "all methods": {"on_each_member's_sign": {"agree": 4, "disagree": 0}, "on_each_pair's_order": {"agree": 5, "disagree": 0, "too_close_to_tell": 1}}, "DD-r²SCAN against HSE06": {"on_each_member's_sign": {"agree": 4, "disagree": 0}, "on_each_pair's_order": {"agree": 5, "disagree": 0, "too_close_to_tell": 1}, "mean_difference": -0.025, "mean_absolute_difference_as_percent_of_the_mean_size": 0.5, "mean_absolute_difference_in_changes_between_members_as_percent_of_their_mean_size": 4.8}, "r²SCAN against HSE06": {"on_each_member's_sign": {"agree": 4, "disagree": 0}, "on_each_pair's_order": {"agree": 5, "disagree": 0, "too_close_to_tell": 1}, "mean_difference": -0.55, "mean_absolute_difference_as_percent_of_the_mean_size": 3.9, "mean_absolute_difference_in_changes_between_members_as_percent_of_their_mean_size": 18.2}}}]}